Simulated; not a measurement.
{"formula": "GdCl2F", "space_group": "C2/c", "property": "magnetic ordering temperature, exchange couplings and magnons", "method": {"name": "r²SCAN fit to collinear orders' energies, with a classical Monte Carlo", "program": "The DFT code and UppASD 6.0.2", "known_error": "Our tests had too few crystals with such spins to give its error."}, "notes": ["These values belong to the calculated collinear order, which may well not be the real one, and another order would have others.", "The couplings are from the energies of collinear orders, with the relaxed crystal held. 17 runs were made, in cells of up to 32 atoms. The k-meshes have 18 to 72 points.", "The model leaves out anisotropy, which can hold a collinear order against a small gain.", "The Curie–Weiss temperature is much rougher than an ordering temperature, and can have the wrong sign where couplings compete.", "A coupling's neighbours are the number of such pairs that an atom of its first site has, on average.", "With the same couplings, quantum spins S would have mean-field and Curie–Weiss temperatures (S + 1)/S times as large as these classical ones.", "The model leaves out the spins' dipolar energy, which matters where they order at a few kelvin.", "The remaining notes are on the crystal's structure and ground state.", "The gap of a halide in r²SCAN is typically 25 to 35% too narrow, by our tests.", "r²SCAN can choose the wrong magnetic order, or give one to a crystal that really has none."], "caution": "Some of these results are doubtful; see the notes after them.", "values": {"neel_temperature_K": null, "mean_field_temperature_K": null, "curie_weiss_temperature_K": -0.15, "model_keeps_the_order": false, "magnon_bandwidth_meV": null, "mean_spins_with_what_they_induce_μB": {"Gd": 7.0}, "chief_couplings": [{"pair": "Gd–Gd", "distance_Å": 4.4, "neighbours": 2, "spins": "opposed", "J_meV": -0.19}, {"pair": "Gd–Gd", "distance_Å": 4.64, "neighbours": 2, "spins": "half opposed", "J_meV": 0.08}, {"pair": "Gd–Gd", "distance_Å": 4.66, "neighbours": 2, "spins": "parallel", "J_meV": 0.16}, {"pair": "Gd–Gd", "distance_Å": 5.35, "neighbours": 4, "spins": "half opposed", "J_meV": -0.04}]}, "structure": {"cell": {"a": 8.954, "b": 5.867, "c": 6.897, "beta": 109.81}, "sites": [["Gd", "4e", 0, 0.2333, 0.25], ["Cl", "8f", 0.1898, 0.4728, 0.6062], ["F", "4a", 0, 0, 0]], "relaxed_in": "r²SCAN", "starting_structure": "a guess, made by putting other elements into another crystal's structure, and relaxing or resizing it with learned potentials"}, "ground_state": {"method": "r²SCAN", "program": "dft", "energy_above_hull_meV_per_atom": 0, "magnetic_order": "antiferromagnetic", "kind_of_order_is_decided_in_this_method": false}, "notes_on_the_results": {"notes": ["They are fitted to E = −Σ J e·e over pairs of unit vectors, so a positive J favours parallel spins. There are 7 couplings, out to 6.9 Å, which take in those of longer bonds. Of the couplings, 3 are too small to tell from none, and taken as none. The fit misses the energies by 0.01 meV per spin, where those energies span 0.69 meV per spin.", "All of one atom's couplings add up to: Gd +0.70 meV. In such a sum each counts as positive where it favours this order. In the model, parallel spins lie 0.37 meV per spin above this order, with the structure held.", "Cooled in UppASD, the model ends in a spiral or canted state, 0.02 meV per spin below this order. That gain is 5.2% of the cooled state's energy. In that state the Gd–Gd pairs at 4.64 Å that are opposed in this order have a mean cosine of +0.24, and the Gd–Gd pairs at 5.35 Å that are parallel in this order have a mean cosine of −0.22.", "In a classical Monte Carlo (UppASD) the cooled state orders at 1.5 K, against 2.8 K in mean field. Since that state isn't the collinear order that was calculated, neither of its temperatures is given as a value.", "The remaining notes are on the crystal's structure and ground state.", "The magnetic order is undecided, since the lowest states are too close to rank with confidence.", "The gap depends on the order: in r²SCAN and on the same k-points, another state, with a net moment of 7.0 μB per formula unit, has a gap that is 0.06 eV narrower."]}, "run_times": {"this_property": ["r²SCAN single point, 10 runs (spin-polarised): from 4 s (16 atoms, 30 k-points) to 22 s (32 atoms, 18 k-points) on 16 vCPUs, summing to 2.2 min.", "r²SCAN single point, 7 runs (spin-polarised): from 16 s (8 atoms, 72 k-points) to 35 s (16 atoms, 30 k-points) on 4 vCPUs (Intel Xeon), summing to 3.1 min.", "UppASD, classical Heisenberg Monte Carlo temperature scan with the model's ground state (4 spins and 20 couplings per cell, supercells of some thousands of spins): 36 s on 16 vCPUs (AMD EPYC).", "Together these used 57 vCPU-minutes."]}}